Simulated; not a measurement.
{"formula": "Gd3NiGa5", "space_group": "P-62m", "property": "plasma frequency and Fermi velocity", "method": {"name": "r²SCAN", "program": "The DFT code and BoltzTraP2 26.3.1", "known_error": "In our tests on 28 metals, its plasma frequencies missed the measured ones by 13% in the median and were mostly too high, most of all in the magnets Fe and FeSn, at 1.7 and 2.6 times the measured."}, "notes": ["BoltzTraP2 interpolated the bands from 497 irreducible k-points. The sums over the Fermi surface are at 300 K, without spin–orbit coupling, averaged over magnetic domains. The plasma frequency is Drude's, unscreened. All electrons are taken to have one mean free path λ, which isn't calculated. Correlations that make electrons heavier are left out.", "These are the figures of the magnetic order that is given, and can change much with that order.", "The remaining notes are on the crystal's structure and ground state.", "r²SCAN can choose the wrong magnetic order in a metal."], "caution": "The crystal's structure or ground state is in some doubt; see the notes after the results.", "structure": {"cell": {"a": 6.921, "c": 4.242}, "sites": [["Gd", "3f", 0.4024, 0, 0], ["Ni", "1a", 0, 0, 0], ["Ga", "2d", "1/3", "2/3", 0.5], ["Ga", "3g", 0.767, 0, 0.5]], "relaxed_in": "r²SCAN", "starting_structure": "a guess, made by putting other elements into another crystal's structure, and relaxing or resizing it with learned potentials"}, "values": {"plasma_frequency_eV": 2.51, "rms_fermi_velocity_1e5_m_per_s": 4.33, "resistivity_times_mean_free_path_1e-16_ohm_m2": 35.5, "lowest_plasma_frequency_eV": 2.39, "highest_plasma_frequency_eV": 2.56, "resistivity_times_mean_free_path_along_best_axis_1e-16_ohm_m2": 35.2, "resistivity_times_mean_free_path_along_worst_axis_1e-16_ohm_m2": 35.7, "spin_polarisation_of_current_percent": 10}, "ground_state": {"method": "r²SCAN", "program": "dft", "energy_above_hull_meV_per_atom": 27, "magnetic_order": "ferrimagnetic", "kind_of_order_is_decided_in_this_method": false}, "notes_on_the_results": {"notes": ["The plasma frequency is 2.56 eV in the ab plane and 2.39 along c, with a root mean square of 2.51.", "The resistivity times λ is 35.7 × 10⁻¹⁶ Ω m² in the ab plane and 35.2 along c, with a harmonic mean of 35.5.", "The mean plasma frequency is 1.86 eV for the majority spin and 1.68 eV for the minority spin, which add in squares. In these sums the two spins have 0.13 and 0.12 states per eV and atom, with root-mean-square velocities of 4.45 and 4.19 × 10⁵ m/s. With one relaxation time, the current's spin polarisation is 10%, in favour of the majority spin.", "The remaining notes are on the crystal's structure and ground state.", "The magnetic order is undecided, since the lowest states are too close to rank with confidence.", "In its magnetic order, a distortion strains the crystal by up to 0.2%, which is averaged out in the structure that is given."]}, "run_times": {"this_property": ["r²SCAN single point with band energies, 5 runs (9 atoms, 768 k-points, spin-polarised): from 53 s (bands at 320 k-points) to 1.9 min (bands at 207 k-points) on 16 vCPUs (Intel Xeon), summing to 6.9 min.", "BoltzTraP2, band interpolation and Boltzmann transport, 3 runs (9 atoms): from 4 s (11 bands, 80 irreducible k-points) to 6 s (12 bands, 497 irreducible k-points) on 4 vCPUs (Intel Xeon), summing to 15 s.", "Together these used 1.9 vCPU-hours."]}}